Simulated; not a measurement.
{"subject": "Segregation of Pb to the Σ3 (111)[1-10] symmetric tilt boundary of Cu (fcc)", "series": ["Guests at the Σ3 (111)[1-10] symmetric tilt boundary of Cu (fcc), in which the guest changes", "Pb at the grain boundaries of Cu (fcc), in which the boundary changes", "Pb at the Σ3 (111)[1-10] symmetric tilt boundary of fcc metals, in which the host changes"], "method": "Plane-wave PAW r²SCAN, at a cutoff of 450 eV, with no spin–orbit coupling, zero-point energy or entropy. The periodic cell has 144 sites and one guest for every 0.66 nm² of the boundary, 8.8 Å from its images. Its size is fixed, and its second boundary, whose atoms are held, is 12.4 Å away. The learned potential PET-MAD proposed forms at the boundary from 15 starts. r²SCAN relaxed 2 of those forms, mostly the likeliest to be lowest. The perfect crystal, in a cell of 108 sites, was searched likewise. The starts had the guest both on sites and in holes, and an atom that it replaces goes to the perfect crystal. A guest beside a vacancy wasn't tried, and a large one may lie lower there. Relaxations ran to 0.015 eV/Å, looser than the program's default, on 6 k-points with a Gaussian smearing of 0.25 eV. Each energy is a single point on 35 k-points, at a smearing of 0.15 eV, with a search for lower electronic states, extrapolated to no smearing. In those the program solves a few k-points and interpolates to the rest, which isn't its default, and the search's trials take a coarser mesh. The other cells' meshes are about as dense. The other methods are such single points on r²SCAN's lowest structures, scaled to their own volume of Cu: PBEsol (360 eV, lengths × 0.9964) and RPBE (360 eV, lengths × 1.0269). Neighbours are an element's atoms up to 1.25 times as far as its nearest. A segregation energy is a form's energy less that of the guest's lowest form in the perfect crystal, so a negative one means that the boundary binds it. Whether the guest would dissolve or precipitate isn't tested.", "known_errors": "In our tests on 14 cases in metals, twice the area moved the lowest segregation energy by 0.04 eV on average (6% of the mean size, and at most 0.20 eV), and the change in the work of separation by 0.05 eV on average (5% of the mean size, and at most 0.39 eV). Harder searches on other potentials found a form over 0.05 eV lower, in the bulk or at the boundary, in none of 40 random cases, and on the faces in 1 of 40.", "lab_check": "This sort missed its lab check, of segregation energies in metals. Differences between guests' enthalpies in one metal were off by 0.43 eV, or 139% of their measured size. The median of three of our higher-energy boundaries stood for a polycrystal. Ours is the lowest site's energy at 0 K, while a measurement is made hot, and averages over many sites.", "clean_boundary": {"method": "r²SCAN", "crystal": "fcc", "sigma": 3, "disorientation_deg": 60.0, "energy_J_m2": 0.024, "excess_volume_A": -0.0, "work_of_separation_J_m2": 3.15, "roomiest_hole_radius_A": 1.79, "roomiest_hole_radius_in_the_bulk_A": 1.79, "repeat_in_coincidence_cells": 1, "found_by": "A search of 3,379 trials on interatomic potentials, ranked by the learned PET-MAD, varied the grains' slide, the boundary's number of atoms and its repeat, at the crystal's composition. r²SCAN relaxed the lowest candidates, and this is the lowest of those that ended soundly, or the simplest that ties with it."}, "in_the_perfect_crystal": [{"form": "in place of Cu", "r²SCAN": {"site_without_the_guest": {"neighbours": "12 Cu at a mean 2.53 Å", "Voronoi_volume_A3": 11.4}, "guest_to_neighbours_A": {"Cu": [2.65, 2.65, 2.65, 2.65, 2.65, 2.65, 2.65, 2.65, 2.65, 2.65, 2.65, 2.65]}, "guest_Voronoi_volume_A3": 13.2, "largest_move_of_the_host_A": 0.12, "guest_Bader_charge_e": 0.13}}], "at_the_boundary": [{"form": "in place of Cu, on the plane", "such_places_per_nm2": 18.06, "r²SCAN": {"site_without_the_guest": {"neighbours": "12 Cu at a mean 2.53 Å", "Voronoi_volume_A3": 11.4}, "guest_to_neighbours_A": {"Cu": [2.63, 2.63, 2.63, 2.63, 2.63, 2.63, 2.66, 2.66, 2.67, 2.67, 2.67, 2.67]}, "guest_Voronoi_volume_A3": 13.1, "largest_move_of_the_host_A": 0.15, "guest_Bader_charge_e": 0.12, "segregation_energy_eV": 0.03}}, {"form": "in place of Cu, 2.1 Å from the plane", "such_places_per_nm2": 36.13, "r²SCAN": {"site_without_the_guest": {"neighbours": "12 Cu at a mean 2.53 Å", "Voronoi_volume_A3": 11.4}, "guest_to_neighbours_A": {"Cu": [2.63, 2.63, 2.63, 2.63, 2.63, 2.63, 2.66, 2.66, 2.66, 2.66, 2.66, 2.66]}, "guest_Voronoi_volume_A3": 13.1, "largest_move_of_the_host_A": 0.15, "guest_Bader_charge_e": 0.13}}], "lowest_form": {"segregation_energy_eV": {"r²SCAN": 0.03, "PBEsol": 0.02, "RPBE": 0.03}, "agreement": "In r²SCAN, PBEsol and RPBE the value is within 0.05 eV of zero."}, "cohesion": {"method": "The cell is parted at the weakest cut that was found for the clean boundary (others may be as weak) by 13 Å of vacuum, with a dipole correction, and relaxed. The change in the work of separation is the guest's energy on the faces less that in its lowest form at the boundary (Rice and Wang's measure), so a positive one strengthens it and a negative one embrittles it. This is ideal brittle parting, with no plasticity, and it matters only as far as the guest gathers there. r²SCAN relaxed 3 of the potential's forms on the faces.", "lab_check": "This sort passed its lab check, of the sign of a guest's effect on cohesion in metals. Most of those measurements are loose, and the size of the change is unchecked.", "with_the_guest_in_its_lowest_form_on_or_just_under_either_face": {"form": "in place of Cu, 1.0 Å beyond the outermost plane of a face", "r²SCAN": {"site_without_the_guest": {"neighbours": "9 Cu at a mean 2.52 Å"}, "guest_off_that_site_A": 0.97, "guest_to_neighbours_A": {"Cu": [2.74, 2.74, 2.74, 2.74, 2.74, 2.74, 3.3, 3.3, 3.3]}, "largest_move_of_the_host_A": 0.05, "guest_Bader_charge_e": 0.2, "change_in_work_function_eV": -0.3, "segregation_energy_eV": -2.38}, "change_in_work_of_separation_eV_per_guest": {"r²SCAN": -2.41, "PBEsol": -2.31, "RPBE": -2.05}, "at_this_coverage": {"r²SCAN": {"J_m2": -0.58, "percent_of_the_clean_work": -18.5}}, "agreement": "The methods agree on the sign. In r²SCAN, PBEsol and RPBE it lowers the work of separation of the boundary. They span 0.36 eV, or 15% of the largest."}, "with_the_guest_left_where_that_cut_finds_it": "the same form"}, "structure": {"about": "The lowest form at the boundary, relaxed in r²SCAN, in Å, from the guest outwards. The boundary is normal to z.", "cell": [[7.585, -4.379, 0.0], [7.585, 4.379, 0.0], [0.0, 0.0, 24.772]], "atoms": "Pb 0.00 0.00 0.00; Cu 2.63 0.01 0.00; Cu 1.31 -2.28 0.00; Cu 1.32 2.27 0.00; Cu -1.31 -2.28 0.00; Cu -2.63 0.01 0.00; Cu -1.33 2.27 0.00; Cu -1.32 0.76 -2.19; Cu -1.32 0.76 2.19; Cu 1.32 0.76 -2.19; Cu 0.00 -1.53 -2.19; Cu 1.33 0.76 2.19; Cu 0.01 -1.53 2.19; Cu 0.00 2.91 2.09; Cu -2.52 -1.46 2.09; Cu 0.00 2.91 -2.09; Cu -2.52 -1.46 -2.09; Cu 2.52 -1.46 -2.09; Cu 2.53 -1.46 2.09; Cu 3.78 -2.18 0.00; Cu -3.79 -2.18 0.00; Cu 0.00 4.37 0.00; Cu -3.81 0.74 -2.09; Cu -3.81 0.74 2.09; Cu 3.82 0.74 -2.09; Cu 3.82 0.74 2.09; Cu 0.01 1.46 -4.19; Cu -1.26 -0.74 -4.19; Cu 0.01 1.46 4.19; Cu -1.26 -0.74 4.19; Cu 1.27 -0.74 -4.19; Cu 1.27 -0.74 4.19; Cu 5.06 0.00 0.00; Cu -5.06 0.00 0.00; Cu -2.54 1.47 4.18; Cu -2.54 1.47 -4.18; Cu 2.56 1.47 -4.18; Cu 0.01 -2.95 -4.18; Cu 2.56 1.47 4.18; Cu 0.01 -2.95 4.18; Cu -5.03 -1.45 2.09; Cu -5.03 -1.45 -2.09; Cu 5.04 -1.45 -2.09; Cu 5.04 -1.45 2.09; Cu -1.26 3.63 -4.15; Cu -3.78 -0.73 -4.15; Cu -1.26 3.63 4.15; Cu -3.78 -0.73 4.15; Cu 1.28 3.63 -4.15; Cu -2.51 -2.92 -4.15; Cu 1.28 3.63 4.15; Cu -2.51 -2.92 4.15; Cu 3.79 -0.73 -4.15; Cu 2.52 -2.92 -4.15; Cu 3.79 -0.73 4.15; Cu 0.01 -0.01 -6.24; Cu 0.01 -0.01 6.24; Cu -6.32 0.70 -2.09; Cu -6.32 0.70 2.09; Cu 6.33 0.70 -2.09; Cu 6.33 0.70 2.09; Cu -5.06 1.46 4.15; Cu -1.26 2.18 -6.23; Cu -2.52 0.00 -6.23; Cu -1.25 2.18 6.23; Cu -2.52 0.00 6.23; Cu 1.28 2.18 -6.23; Cu -1.25 -2.20 -6.23; Cu 1.28 2.18 6.23; Cu -1.25 -2.20 6.23; Cu 2.54 0.00 -6.23; Cu 1.27 -2.20 -6.23; Cu 2.54 0.00 6.23; Cu 1.27 -2.20 6.23; Cu 0.01 4.36 -6.22; Cu -3.77 -2.19 -6.22; Cu 0.01 4.36 6.22; Cu -3.77 -2.19 6.22; Cu -3.79 2.19 6.22; Cu -3.79 2.19 -6.22; Cu -5.04 -0.01 -6.21; Cu -5.04 -0.01 6.21; Cu 5.07 -0.01 -6.21; Cu 5.07 -0.01 6.21; Cu -1.25 0.72 -8.28; Cu -1.25 0.72 8.28; Cu 1.28 0.72 -8.28; Cu 0.02 -1.47 -8.28; Cu 0.02 -1.47 8.28; Cu 1.28 0.72 8.28; Cu 0.02 2.91 -8.28; Cu -2.51 -1.47 -8.28; Cu 0.02 2.91 8.28; Cu -2.51 -1.47 8.28; Cu 2.54 -1.47 8.28; Cu 2.54 -1.47 -8.28; Cu -2.51 2.91 -8.27; Cu -3.78 0.72 -8.27; Cu -2.51 2.91 8.27; Cu -3.78 0.72 8.27; Cu 3.81 0.72 -8.27; Cu 3.81 0.72 8.27; Cu -5.04 -1.47 -8.27; Cu -5.04 -1.47 8.27; Cu -6.30 0.72 -8.27; Cu -6.31 0.72 8.27; Cu 0.02 1.45 -10.33; Cu -1.24 -0.74 -10.33; Cu 0.02 1.45 10.33; Cu -1.24 -0.74 10.33; Cu 1.29 -0.74 -10.33; Cu 1.29 -0.74 10.33; Cu 6.34 0.72 8.27; Cu 6.34 0.72 -8.27; Cu -2.51 1.45 -10.33; Cu -2.51 1.45 10.33; Cu 2.55 1.45 -10.33; Cu 0.02 -2.94 -10.33; Cu 2.55 1.45 10.33; Cu 0.02 -2.93 10.33; Cu -1.24 3.64 -10.33; Cu -3.77 -0.74 -10.33; Cu -1.24 3.64 10.33; Cu -3.77 -0.74 10.33; Cu 1.29 3.63 -10.33; Cu -2.50 -2.93 -10.33; Cu 1.29 3.64 10.33; Cu 3.81 -0.74 10.33; Cu 3.81 -0.74 -10.33; Cu -5.04 1.45 -10.33; Cu -5.04 1.45 10.33; Cu 5.08 1.45 10.33; Cu 0.03 -0.02 -12.39; Cu -1.24 2.17 -12.39; Cu -2.50 -0.02 -12.39; Cu 1.29 2.17 -12.39; Cu -1.24 -2.21 -12.39; Cu 1.29 -2.21 -12.39; Cu 2.56 -0.02 -12.39; Cu -3.76 2.17 -12.39; Cu 0.03 4.36 -12.39; Cu -3.76 -2.21 -12.39; Cu -5.03 -0.02 -12.39; Cu 5.09 -0.02 -12.39"}, "run_times": ["relaxations with the learned potential PET-MAD, which propose the guest's sites, 3 runs (108 to 144 atoms): 113 to 234 s each on 16 vCPUs (AMD EPYC).", "r²SCAN relaxation, 8 runs (108 to 144 atoms): 94 to 435 s each on 8 vCPUs (AMD EPYC, AMD EPYC 9755).", "r²SCAN single point, with a search for lower electronic states, in the DFT code, 6 runs (108 to 144 atoms): 354 to 2,257 s each on 16 vCPUs (AMD EPYC, Intel Xeon 6975P-C, Intel Xeon Platinum 8259CL).", "PBEsol stresses of the perfect crystal, for its lattice, in the DFT code (1 atoms): 4 s on 16 vCPUs (AMD EPYC).", "PBEsol single point, with a search for lower electronic states, in the DFT code, 2 runs (108 atoms): 319 to 382 s each on 8 vCPUs (AMD EPYC).", "RPBE stresses of the perfect crystal, for its lattice, in the DFT code (1 atoms): 5 s on 16 vCPUs (AMD EPYC).", "RPBE single point, with a search for lower electronic states, in the DFT code, 2 runs (108 atoms): 429 to 466 s each on 8 vCPUs (AMD EPYC).", "PBEsol single point, with a search for lower electronic states, in the DFT code, 2 runs (144 atoms): 34 to 35 s each on one H100.", "PBEsol single point, with a search for lower electronic states, in the DFT code (144 atoms): 351 s on 16 vCPUs (AMD EPYC).", "RPBE single point, with a search for lower electronic states, in the DFT code, 2 runs (144 atoms): 34 to 37 s each on one H100.", "RPBE single point, with a search for lower electronic states, in the DFT code (144 atoms): 362 s on 16 vCPUs (AMD EPYC).", "r²SCAN relaxation (144 atoms): 144 s on 16 vCPUs (AMD EPYC).", "r²SCAN relaxation, 4 runs (144 to 145 atoms): 13 to 22 s each on one H100.", "r²SCAN single point, with a search for lower electronic states, in the DFT code (144 atoms): 72 s on one H100.", "PBEsol single point, with a search for lower electronic states, in the DFT code (144 atoms): 35 s on one H200.", "RPBE single point, with a search for lower electronic states, in the DFT code (144 atoms): 42 s on one H200."]}